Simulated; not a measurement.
{"formula": "La8CoGa3", "space_group": "P6_3mc", "property": "magnetic ground state among collinear orders", "method": {"name": "r²SCAN", "program": "dft", "known_error": "On metals of V to Ni other than oxides and halides in our tests, it told rightly whether a magnet has a net moment or is an antiferromagnet in 82 of 96, made strong magnets' net moments 14% too large on average, and gave moments to 13 of 22 that have no magnetic order. Its competing phases and elements may have used any of our builds. Put on one zero, their energies agreed within 0.13 meV per atom in nine of ten, but about one magnetic run in fifty ended in another state."}, "notes": ["The moments are spins alone, and a site's is that within a sphere whose radius is about 0.4 of its atom's shortest bond.", "A label such as La4 counts that element's sites, in the structure's order.", "Plain r²SCAN's moments in the antiferromagnetic metals that we tested were about right where the measured ones are large, but 1 to 2 μB too high where those are about 2 μB or less. Plain r²SCAN also gives moments, small or large, to many metals that have no magnetic order."], "caution": "Some of these results are doubtful; see the notes after them.", "structure": {"cell": {"a": 10.689, "c": 7.004}, "sites": [["La", "2a", 0, 0, 0], ["La", "2b", "1/3", "2/3", 0.1128], ["La", "6c", 0.1718, 0.8282, 0.786], ["La", "6c", 0.4615, 0.5385, 0.5071], ["Co", "2b", "1/3", "2/3", 0.7211], ["Ga", "6c", 0.1646, 0.8354, 0.2559]], "relaxed_in": "r²SCAN", "starting_structure": "a guess, made by putting other elements into another crystal's structure, and relaxing or resizing it with learned potentials"}, "values": {"magnetic_order": "antiferromagnetic", "kind_of_order_is_decided_in_this_method": false, "net_moment_μB_per_formula_unit": 0.0, "site_moments_μB": {"La4": [0.03, -0.03], "Co": [0.58, -0.58]}, "list_of_orders": [{"order": "the ground state's order (spins opposed in none of the Co–Co pairs at 7.00 Å and all at 7.10 Å)", "energy_meV_per_magnetic_atom": -3.4}, {"order": "spins opposed in all of the Co–Co pairs at 7.00 Å and half at 7.10 Å", "energy_meV_per_magnetic_atom": -2.2}, {"order": "spins opposed in none of the Co–Co pairs at 7.00 Å and 1/3 at 7.10 Å", "energy_meV_per_magnetic_atom": -1.6}, {"order": "spins opposed in none of the Co–Co pairs at 7.00 Å and 2/3 at 7.10 Å", "energy_meV_per_magnetic_atom": -1.5}, {"order": "parallel spins on Co", "energy_meV_per_magnetic_atom": 0}]}, "ground_state": {"method": "r²SCAN", "program": "dft", "energy_above_hull_meV_per_atom": 0}, "notes_on_the_results": {"notes": ["By their coarse meshes of k-points, the list's energies can be several meV off.", "The magnetic order is undecided, since the lowest states are too close to rank with confidence. The values are for one of them. Spins are parallel out to 7.00 Å, and opposed in all of the Co–Co pairs at 7.10 Å. The spins form alternating (001) layers, 3.5 Å apart. DFT often gives a metal weak moments that the real one lacks, so this one's may not be real.", "This is the lowest state found from six collinear starts. The list's distances and energies, per Co, are from rougher runs with fewer k-points, on the structure relaxed from parallel spins. With the full k-points, and relaxed only where that promised a gain, this state lies 1.3 meV per Co below the state whose large Co spins are parallel. Relaxing this order promised next to no gain, so its structure is the one to which the parallel start relaxed. The list leaves out the state without moments, which lies at +0.9."]}}